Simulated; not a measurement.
{"series": "Adsorption of AlMe2Cl on α-Al₂O₃(0001), beyond DFT", "what_changes": "how the surface is ended", "about": "These values are gathered from the members' own records, and the series may have further members that aren't given here. A pair of members is compared in the methods that have both. The methods disagree on it if two put it in opposite orders, each by more than any stated margin, and it's otherwise too close to tell if one is within that margin. Signs are counted likewise. A percentage is null where the mean size is within the margin. Agreement between methods doesn't show that they're right.", "quantities": [{"quantity": "adsorption energy, in eV", "methods_and_checks": ["Plane-wave PAW DFT, with one adsorbate in a periodic slab's cell. A learned potential proposed the poses, r²SCAN+rVV10 relaxed the best, and the other functionals took its lowest structure, which they relaxed again on metals and left as it was elsewhere, so another form may be lower in them. Each value is for the lowest structure found in which the adsorbate stays whole, counted from the clean slab and the free adsorbate, and is negative for binding. A member that reacted in every start, or in effect in its lowest structure, is missing. Reactions weren't searched for and no barrier was calculated, so a member with no remark on a lower product may be only metastable too. Members can also differ in their cell, as each one's coverage shows, and unlike surfaces in their slab's thickness and in how fully they're ended. The methods beyond DFT are single points on r²SCAN+rVV10's structures. The RPA takes the whole slab and PBEsol's orbitals, and rSE adds renormalised single excitations. A CCSD(T)-corrected value is RPA+rSE's on the slab, or failing that r²SCAN+rVV10's, plus CCSD(T)'s difference from it on a capped cluster."], "members": [{"member": "bare α-Al₂O₃(0001)", "note": "0.7 per nm²; Al bonded to the surface's O at 1.86 Å; counted from the monomer, though its vapour can be largely dimers; in r²SCAN+rVV10 its class is unchecked against measurements; in RPA+rSE its class is unchecked against measurements", "RPA+rSE": -4.14, "RPA": -3.97, "r²SCAN+rVV10": -4.46, "rev-vdW-DF2": -4.02, "RPBE-D3": -3.88, "HSE06-D3": -4.56, "ωB97M-V": -4.36}, {"member": "fluorinated α-Al₂O₃(0001), with 15.3 bridging F per nm²", "note": "0.7 per nm²; no bond to the surface; counted from the monomer, though its vapour can be largely dimers; in r²SCAN+rVV10 its class is unchecked against measurements; in RPA+rSE its class is unchecked against measurements", "RPA+rSE": -0.35, "RPA": -0.25, "r²SCAN+rVV10": -0.42, "rev-vdW-DF2": -0.35, "RPBE-D3": -0.38, "HSE06-D3": -0.52, "ωB97M-V": -0.45}, {"member": "hydroxylated α-Al₂O₃(0001), with 15.3 bridging OH per nm²", "note": "0.7 per nm²; Al bonded to the surface's O at 1.90 Å, hydrogen-bonded; counted from the monomer, though its vapour can be largely dimers; in r²SCAN+rVV10 its class is unchecked against measurements; in RPA+rSE its class is unchecked against measurements", "RPA+rSE": -1.87, "RPA": -1.66, "r²SCAN+rVV10": -2.02, "rev-vdW-DF2": -1.8, "RPBE-D3": -1.77, "HSE06-D3": -2.12, "ωB97M-V": -2.01}], "agreement": {"margin": 0.05, "all methods": {"on_each_member's_sign": {"agree": 3, "disagree": 0}, "on_each_pair's_order": {"agree": 3, "disagree": 0}}, "RPA against RPA+rSE": {"on_each_member's_sign": {"agree": 3, "disagree": 0}, "on_each_pair's_order": {"agree": 3, "disagree": 0}, "mean_difference": 0.16, "mean_absolute_difference_as_percent_of_the_mean_size": 7.5, "mean_absolute_difference_in_changes_between_members_as_percent_of_their_mean_size": 2.9}, "r²SCAN+rVV10 against RPA+rSE": {"on_each_member's_sign": {"agree": 3, "disagree": 0}, "on_each_pair's_order": {"agree": 3, "disagree": 0}, "mean_difference": -0.18, "mean_absolute_difference_as_percent_of_the_mean_size": 8.5, "mean_absolute_difference_in_changes_between_members_as_percent_of_their_mean_size": 6.6}, "rev-vdW-DF2 against RPA+rSE": {"on_each_member's_sign": {"agree": 3, "disagree": 0}, "on_each_pair's_order": {"agree": 3, "disagree": 0}, "mean_difference": 0.0633, "mean_absolute_difference_as_percent_of_the_mean_size": 3.0, "mean_absolute_difference_in_changes_between_members_as_percent_of_their_mean_size": 3.2}, "RPBE-D3 against RPA+rSE": {"on_each_member's_sign": {"agree": 3, "disagree": 0}, "on_each_pair's_order": {"agree": 3, "disagree": 0}, "mean_difference": 0.11, "mean_absolute_difference_as_percent_of_the_mean_size": 6.1, "mean_absolute_difference_in_changes_between_members_as_percent_of_their_mean_size": 7.7}, "HSE06-D3 against RPA+rSE": {"on_each_member's_sign": {"agree": 3, "disagree": 0}, "on_each_pair's_order": {"agree": 3, "disagree": 0}, "mean_difference": -0.28, "mean_absolute_difference_as_percent_of_the_mean_size": 13.2, "mean_absolute_difference_in_changes_between_members_as_percent_of_their_mean_size": 6.6}, "ωB97M-V against RPA+rSE": {"on_each_member's_sign": {"agree": 3, "disagree": 0}, "on_each_pair's_order": {"agree": 3, "disagree": 0}, "mean_difference": -0.153, "mean_absolute_difference_as_percent_of_the_mean_size": 7.2, "mean_absolute_difference_in_changes_between_members_as_percent_of_their_mean_size": 3.2}}}]}